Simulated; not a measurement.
{"formula": "CsTlVS3", "space_group": "P-1", "property": "orbital make-up of the electronic states", "method": {"name": "r²SCAN+rVV10, with Löwdin's projections of the states", "program": "our DFT code", "known_error": "In our tests on 61 crystals, our DFT code and VASP agreed within 0.05 eV on a centre and 1 point on a share nine times in ten, but another choice of orbitals often changes a share by 10 to 60% of itself, and typically moves a centre by 0.1 eV, or by 0.3 for an early metal's d and 0.7 for a metal's p."}, "notes": ["Our DFT code projects the states on free atoms' orbitals, made orthogonal by Löwdin's method, and our own script averages over energy, so counts and shares are approximate.", "A shell's centre is the mean energy of the middle 80% of its filled states, over all its element's atoms, and its marks are the means around their 10% and 90% points. Its count includes its share of the bonds, so a formally empty shell has one too.", "Energies are from the valence-band top, and states are counted down to −17 eV. A shell may have gaps between its marks, so its centre is a mean and needn't be a level. Weight in a distant band can pull a mark far out, and the centre too.", "The shares of the highest filled and the lowest empty state are means over any states that are degenerate with them. Those within 0.3 eV can differ, since a flatter band nearby can outweigh that state.", "The rest of the states lies in shells that aren't named, such as most elements' outer s, or in no orbital, as between the atoms. Most metals' empty p shells aren't projected on, so their neighbours' counts and shares take in part of that weight.", "The empty d shell of Cs isn't projected on, so the other atoms' shares take in part of that weight.", "These states are calculated without spin–orbit coupling, which would split Cs 5p and Tl 6p.", "The remaining notes are on the crystal's structure and ground state.", "Without spin–orbit coupling, a narrow gap in r²SCAN+rVV10 of a compound of Sb, Te, Hg or Tl can be too wide as well as too narrow."], "values": {"filled_shells": {"Cs 5p": {"electrons_per_atom": 6.0, "centre_eV": -8.65, "lower_mark_eV": -8.9, "upper_mark_eV": -8.4}, "Tl 6s": {"electrons_per_atom": 1.9, "centre_eV": -4.82, "lower_mark_eV": -6.0, "upper_mark_eV": -1.8}, "Tl 6p": {"electrons_per_atom": 1.0, "centre_eV": null, "lower_mark_eV": null, "upper_mark_eV": -1.8}, "V 3d": {"electrons_per_atom": 3.8, "centre_eV": -2.66, "lower_mark_eV": null, "upper_mark_eV": -0.1}, "S 3p": {"electrons_per_atom": 4.7, "centre_eV": -2.93, "lower_mark_eV": -4.5, "upper_mark_eV": -1.7}}, "shares_within_0.3_eV_of_the_valence_band_top_percent": {"V 3d": 80, "S 3p": 11, "Tl 6p": 2, "the rest": 6}, "shares_within_0.3_eV_of_the_conduction_band_bottom_percent": {"V 3d": 74, "S 3p": 18, "Tl 6p": 3, "the rest": 4}, "shares_of_the_highest_filled_state_percent": {"V 3d": 78, "S 3p": 12, "Tl 6p": 1, "Tl 6s": 1, "the rest": 7}, "shares_of_the_lowest_empty_state_percent": {"V 3d": 77, "S 3p": 13, "Tl 6p": 6, "the rest": 4}}, "structure": {"cell": {"a": 7.026, "b": 7.851, "c": 8.469, "alpha": 72.87, "beta": 64.9, "gamma": 57.38}, "sites": [["Cs", "2i", 0.1721, 0.4132, 0.1761], ["Tl", "2i", 0.4007, 0.8158, 0.379], ["V", "2i", 0.1086, 0.9518, 0.8292], ["S", "2i", 0.0708, 0.1656, 0.6016], ["S", "2i", 0.244, 0.0184, 0.9858], ["S", "2i", 0.3414, 0.6487, 0.7475]], "relaxed_in": "r²SCAN+rVV10", "starting_structure": "a guess, made by putting other elements into another crystal's structure, and relaxing or resizing it with learned potentials"}, "ground_state": {"method": "r²SCAN+rVV10", "program": "our DFT code", "energy_above_hull_meV_per_atom": 12, "magnetic_order": "none"}, "notes_on_the_results": {"notes": ["Part of Tl 6p lies far down, among the s bands, which pull its lower mark down to −12.8 eV, and can pull its centre too, which comes out at −4.85 eV, so neither is given as a value.", "Part of V 3d lies far down, among the s bands, which pull its lower mark down to −6.0 eV, so that isn't given as a value.", "The highest energy at which Cs 5p holds most of the states is −8.44 eV, and the next band begins 2.35 eV above that."]}, "run_times": {"this_property": ["Our DFT code, r²SCAN+rVV10 single point with density of states (12 atoms, 100 k-points, 648-point k-mesh for the density of states): 1.8 min on 16 vCPUs (Intel Xeon)."]}}